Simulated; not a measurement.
{"step": "CHCNC* → CHC* + CN*", "face": "Ru(10-15)", "method": "r²SCAN+rVV10 single points in two plane-wave PAW programs, our DFT code and VASP 6.6.1 (at 600 eV, mostly on its GW or hard potentials, with real-space projectors and from a rough start in RPBE), on a saddle and the minima on its two sides, as rev-vdW-DF2 made them from a learned potential's path. They share the slab of 80 atoms, the k-mesh and the smearing. Both values are without spin, so that they can be compared. rev-vdW-DF2 found no moment at the saddle, though r²SCAN may have a lower, magnetic state. The minima needn't be the lowest states of the reactants and products, and a star marks what is adsorbed. This tests the programs, and says nothing of the functional's own error.", "bonded": {"before": "C to 3 Ru; N to 1 Ru; C to 2 Ru (×2)", "top": "C to 3 Ru (×2); N to 1 Ru; C to 2 Ru", "after": "C to 3 Ru (×2); N to 2 Ru; C to 2 Ru"}, "top_above_the_minimum_before_it_eV": {"our DFT code": 0.536, "VASP": 0.538, "difference": "0.002 eV, 0.4% of their mean size"}, "top_above_the_minimum_after_it_eV": {"our DFT code": 1.417, "VASP": 1.418, "difference": "0.001 eV, 0.1% of their mean size"}, "run_times": ["r²SCAN+rVV10 single point on a slab in our DFT code, with a search for lower electronic states, 3 runs (85 atoms): 298 to 676 s each on 16 vCPUs (AMD EPYC, Intel Xeon)."]}